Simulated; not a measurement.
{"material": "F-43m ZnTe(100) on Pnma LaAsTe(101)", "family": "junctions of semiconductors and insulators", "design": {"substrate": "LaAsTe", "film": "ZnTe", "fit": 1}, "method": "One abrupt interface between two stoichiometric slabs in vacuum, at 0 K, with the film strained to the substrate. Indices are on the axes of each space group's standard setting. Each crystal was relaxed beforehand in r²SCAN+rVV10 in VASP. The learned potential PET-MAD ranked its faces and endings, and with D3 chose the arrangement, and but for magnetic metals and some other magnets set the film's thinning and inner displacements and each slab's far face, which DFT holds as they are. r²SCAN+rVV10 in our DFT code (PAW, 480 eV, dipole correction) relaxed up to 6 Å on each side of the interface, and the same atoms of each slab alone, for up to three pairs of endings. The values are those of the pair with the highest work of separation less the cost of its two cuts, which is the potential's less what the bare slabs gain in DFT. Band edges are those of the unstrained bulk crystals in HSE06, plus any spin–orbit shift, lined up by the atoms' potentials in each slab's middle, and followed to the interface along any field there. The spin–orbit shifts of LaAsTe are HSE06's own, on that build. They're how far the whole zone's edges move, against the mean potential, when the coupling is turned on. The spin–orbit shifts of ZnTe are from r²SCAN in VASP.", "check_against_measurements": {"summary": "The valence offsets were compared with published measurements on 103 pairs, whatever face was measured, and the conduction offsets on 40, many of them derived from measured gaps. They were 0.91 and 0.93 eV off (root mean square). Half of the valence offsets were within 0.38 eV, but 19 missed by over 1 eV, and the worst by 3.9 eV. Sorted afterwards, those with a face that is said to be made neutral by a partly filled plane, or with a warning of a field, did no better than predicting no change, and those with a gap of over 6 eV were about 1.2 eV off. The work and the dipole are unchecked. About a fifth of the library was added after this comparison: most of its magnets, ordered alloys and semimetals, every crystal of over 24 atoms, and those with Pr, Nd or a noble gas.", "properties": {"valence offset": {"bar": "missed, with a mean error in a change of 0.92 eV, against a bar of 0.35 and 1.76 for predicting no change", "least_change_taken_as_resolved": "0.95 eV"}, "conduction offset": {"bar": "missed, with a mean error in a change of 0.70 eV, against a bar of 0.35 and 1.42 for predicting no change", "least_change_taken_as_resolved": "0.95 eV"}}}, "known_limit": "Our DFT code often warns that a k-mesh, which is shifted off Γ, lacks the crystal's symmetry. For 107 bulk crystals with that warning, the HSE06 gaps were within 0.1 eV of VASP's. Its effect on the slabs is untested.", "warnings": ["Nothing tests how far the two crystals would react in time, or whether this interface could be grown. Other faces, endings or oxygen contents can give very different values."], "caution": "Some of these results are doubtful; see the notes after them.", "substrate": {"formula": "LaAsTe", "space_group": "Pnma", "lattice_lengths_A": [7.898, 4.183, 10.36], "face": "(101)", "cells_in_the_ending": 1, "outer_planes_before_relaxing": "LaTe, Te at 1.2 Å, LaAs at 2.0 Å, As at 2.5 Å", "on_the_relaxed_bare_face": "each element's outermost atom lies at a depth of 0.0 Å for Te, 0.4 Å for La and 2.1 Å for As", "hse06_gap_eV": 0.4, "r2scan_rvv10_gap_without_spin_orbit_coupling_eV": 0.27, "spin_orbit_coupling_included": true, "bare_ionisation_energy_eV": 4.15, "bare_electron_affinity_eV": 3.75}, "film": {"formula": "ZnTe", "space_group": "F-43m", "lattice_lengths_A": [6.085, 6.085, 6.085], "face": "(100)", "cells_in_the_ending": 2, "outer_planes_before_relaxing": "Zn, Te₂ at 1.5 Å", "on_the_relaxed_bare_face": "each element's outermost atom lies at a depth of 0.0 Å for Zn and 0.0 Å for Te", "note": "The lattice lengths are the unstrained crystal's, and the bare levels the strained film's.", "hse06_gap_eV": 2.03, "r2scan_rvv10_gap_without_spin_orbit_coupling_eV": 1.83, "spin_orbit_coupling_included": true, "bare_ionisation_energy_eV": 5.16, "bare_electron_affinity_eV": 3.13}, "fit": "6 cells of ZnTe(100) on 2 of LaAsTe(101), with [011] along [010], in 109.0 Å² and 168 atoms; the film is strained by +0.9% and −2.8% in the plane and +1.1% along its normal", "values": {"valence_offset_eV": -0.13, "conduction_offset_eV": 1.5, "work_of_separation_J_per_m2": 0.49, "shortest_distance_across_A": 2.65, "interface_dipole_eV": 0.88, "alignment": "between types I and II, as the two valence edges are nearly level"}, "standard_errors": {}, "definitions": {"valence_offset_eV": "The film's valence edge less the substrate's.", "conduction_offset_eV": "The film's conduction edge less the substrate's.", "work_of_separation_J_per_m2": "The energy to part the interface into two relaxed slabs, with the film still strained.", "shortest_distance_across_A": "The shortest distance between an atom of the substrate and one of the film.", "interface_dipole_eV": "How far joining raises the film's levels against the substrate's, from where a common vacuum level puts them."}, "search": ["the learned potential PET-MAD, with D3's dispersion, relaxed 32 placings of 2 pairs of endings, and has a work of separation of 0.49 J/m² for this one", "LaAsTe ends, before relaxing and in one cell of its face, in LaTe, Te at 1.2 Å, LaAs at 2.0 Å, As at 2.5 Å", "ZnTe(100) is made neutral by a partly filled outer plane, and ends, before relaxing and in 2 cells of its face, in Zn, Te₂ at 1.5 Å"], "other_endings": null, "bonding": "shortest distance across 2.65 Å (Zn–Te, the film's atom first); contacts within 1.17 times their covalent radii and 0.7 Å of both atoms' shortest: Zn–Te 2.8 per nm² at 2.65–2.66 Å, Te–La 3.7 per nm² at 3.35–3.49 Å", "structure": {"cell_A": [[-8.367, 0.0, 0.0], [-4.183, -13.027, 0.0], [0.0, 0.0, 56.0]], "symbols": "Te La Te As La As As La As Te La Te Te La Te As La As As La As Te La Te Te La Te As La As As La As Te La Te Te La Te As La As As La As Te La Te Te La Te As La As As La As Te La Te Te La Te As La As As La As Te La Te Te La Te As La As As La As Te La Te Te La Te As La As As La As Te La Te Zn Te Te Zn Zn Te Te Zn Zn Te Te Zn Zn Te Te Zn Zn Te Te Zn Zn Te Te Zn Zn Te Te Zn Zn Te Te Zn Zn Te Te Zn Zn Te Te Zn Zn Te Te Zn Zn Te Te Zn Zn Te Te Zn Zn Te Te Zn Zn Te Te Zn Zn Te Te Zn Zn Te Te Zn Zn Te Te Zn", "substrate_atoms": 96, "positions_from_the_learned_potential_A": [[-5.24, -11.73, 6.65], [-7.34, -9.37, 7.18], [-7.31, -6.29, 7.89], [-5.24, -2.71, 8.71], [-7.33, -0.19, 8.75], [-5.25, -8.59, 9.28], [-7.33, -10.08, 9.96], [-5.22, -5.4, 10.19], [-7.33, -2.83, 10.24], [-5.23, -12.52, 11.12], [-5.23, -9.34, 12.25], [-7.32, -6.86, 12.31], [-5.23, -3.49, 13.04], [-7.32, -1.02, 13.1], [-7.32, -10.89, 14.2], [-5.23, -7.46, 15.02], [-7.32, -4.96, 15.06], [-5.23, -0.32, 15.5], [-7.32, -1.8, 16.13], [-5.23, -10.18, 16.57], [-7.32, -7.68, 16.61], [-5.23, -4.25, 17.43], [-5.23, -1.1, 18.53], [-7.32, -11.65, 18.59], [-5.23, -8.28, 19.32], [-7.32, -5.8, 19.38], [-7.32, -2.65, 20.48], [-5.23, -12.25, 21.3], [-7.32, -9.75, 21.34], [-5.23, -5.1, 21.78], [-7.32, -6.59, 22.41], [-5.23, -1.94, 22.86], [-7.32, -12.46, 22.89], [-5.23, -9.04, 23.71], [-5.23, -5.89, 24.81], [-7.32, -3.41, 24.87], [-5.23, -0.04, 25.6], [-7.32, -10.59, 25.66], [-7.32, -7.43, 26.71], [-5.23, -4.0, 27.65], [-7.32, -1.5, 27.74], [-5.22, -9.94, 28.05], [-7.33, -11.39, 28.66], [-5.25, -6.67, 29.03], [-7.33, -4.16, 29.19], [-5.24, -0.71, 30.21], [-5.25, -10.61, 30.98], [-7.32, -8.18, 30.86], [-9.43, -11.73, 6.65], [-3.15, -9.37, 7.18], [-3.13, -6.29, 7.89], [-1.06, -2.71, 8.71], [-3.14, -0.19, 8.75], [-9.43, -8.59, 9.28], [-11.51, -10.08, 9.96], [-9.41, -5.4, 10.19], [-3.15, -2.83, 10.24], [-9.41, -12.52, 11.12], [-9.41, -9.34, 12.25], [-3.14, -6.86, 12.31], [-9.41, -3.49, 13.04], [-3.14, -1.02, 13.1], [-11.5, -10.89, 14.2], [-9.41, -7.46, 15.02], [-3.14, -4.96, 15.06], [-1.05, -0.32, 15.5], [-3.14, -1.8, 16.13], [-9.41, -10.18, 16.57], [-3.14, -7.68, 16.61], [-9.41, -4.25, 17.43], [-1.05, -1.1, 18.53], [-11.5, -11.65, 18.59], [-9.41, -8.28, 19.32], [-3.14, -5.8, 19.38], [-3.14, -2.65, 20.48], [-9.41, -12.25, 21.3], [-3.14, -9.75, 21.34], [-9.41, -5.1, 21.78], [-3.14, -6.59, 22.41], [-1.05, -1.94, 22.86], [-11.5, -12.46, 22.89], [-9.41, -9.04, 23.71], [-9.41, -5.89, 24.81], [-3.14, -3.41, 24.87], [-1.05, -0.04, 25.6], [-11.5, -10.59, 25.66], [-3.13, -7.42, 26.73], [-9.42, -4.0, 27.65], [-3.14, -1.48, 27.73], [-9.43, -9.94, 28.05], [-11.51, -11.38, 28.65], [-9.39, -6.67, 29.03], [-3.14, -4.16, 29.2], [-1.04, -0.71, 30.21], [-9.38, -10.61, 30.98], [-3.13, -8.21, 30.85], [-7.34, -8.75, 49.35], [-4.93, -0.07, 49.29], [-1.39, -0.06, 49.29], [-9.43, -10.92, 47.72], [-5.25, -10.92, 47.72], [-7.34, -10.9, 46.13], [-3.15, -2.25, 46.13], [-7.33, -8.75, 44.63], [-3.15, -0.06, 44.63], [-5.24, -0.06, 43.05], [-1.06, -0.06, 43.05], [-9.42, -10.92, 41.55], [-5.24, -10.92, 41.55], [-7.33, -10.92, 39.98], [-3.15, -2.24, 39.98], [-7.33, -8.75, 38.48], [-3.15, -0.06, 38.48], [-5.23, -0.07, 36.88], [-1.07, -0.07, 36.88], [-9.3, -10.99, 35.33], [-5.36, -10.99, 35.33], [-7.33, -11.34, 33.53], [-3.14, -2.6, 33.74], [-3.14, -0.95, 31.8], [-7.34, -0.07, 49.35], [-9.11, -4.41, 49.29], [-5.57, -4.41, 49.29], [-1.06, -2.24, 47.72], [-5.25, -2.23, 47.72], [-7.34, -2.22, 46.13], [-7.33, -6.59, 46.13], [-7.33, -0.06, 44.63], [-7.33, -4.41, 44.63], [-9.42, -4.41, 43.05], [-5.24, -4.41, 43.05], [-1.06, -2.24, 41.55], [-5.24, -2.24, 41.55], [-7.33, -2.24, 39.98], [-7.33, -6.58, 39.98], [-7.33, -0.06, 38.48], [-7.33, -4.41, 38.48], [-9.41, -4.28, 36.96], [-5.25, -4.28, 36.96], [-1.08, -2.16, 35.26], [-5.21, -2.16, 35.25], [-7.33, -1.95, 33.65], [-7.33, -6.78, 34.1], [-7.33, -4.38, 33.7], [-3.16, -4.41, 49.35], [-4.93, -8.75, 49.29], [-9.76, -8.75, 49.29], [-5.24, -6.58, 47.72], [-9.43, -6.58, 47.72], [-3.15, -6.56, 46.13], [-11.52, -10.94, 46.13], [-3.15, -4.41, 44.63], [-3.15, -8.75, 44.63], [-5.24, -8.75, 43.05], [-9.42, -8.75, 43.05], [-5.24, -6.58, 41.55], [-9.42, -6.58, 41.55], [-3.15, -6.58, 39.98], [-11.52, -10.92, 39.98], [-3.15, -4.41, 38.48], [-3.15, -8.75, 38.48], [-5.25, -8.83, 36.89], [-9.42, -8.83, 36.89], [-5.22, -6.52, 35.62], [-9.45, -6.52, 35.61], [-3.15, -6.23, 34.06], [-11.51, -11.16, 33.71], [-3.15, -8.62, 33.51]], "relaxed_positions_A": [[-5.24, -11.73, 6.65], [-7.34, -9.37, 7.18], [-7.31, -6.29, 7.89], [-5.24, -2.71, 8.71], [-7.33, -0.19, 8.75], [-5.25, -8.59, 9.28], [-7.33, -10.08, 9.96], [-5.22, -5.4, 10.19], [-7.33, -2.83, 10.24], [-5.23, -12.52, 11.12], [-5.23, -9.34, 12.25], [-7.32, -6.86, 12.31], [-5.23, -3.49, 13.04], [-7.32, -1.02, 13.1], [-7.32, -10.89, 14.2], [-5.23, -7.46, 15.02], [-7.32, -4.96, 15.06], [-5.23, -0.32, 15.5], [-7.32, -1.8, 16.13], [-5.23, -10.18, 16.57], [-7.32, -7.68, 16.61], [-5.23, -4.25, 17.43], [-5.23, -1.1, 18.53], [-7.32, -11.65, 18.59], [-5.23, -8.28, 19.32], [-7.32, -5.8, 19.38], [-7.32, -2.65, 20.48], [-5.23, -12.25, 21.3], [-7.32, -9.75, 21.34], [-5.23, -5.1, 21.78], [-7.32, -6.59, 22.41], [-5.23, -1.94, 22.86], [-7.32, -12.46, 22.89], [-5.23, -9.04, 23.71], [-5.23, -5.89, 24.81], [-7.32, -3.41, 24.87], [-5.23, -0.04, 25.6], [-7.32, -10.59, 25.66], [-7.32, -7.44, 26.68], [-5.23, -3.99, 27.57], [-7.32, -1.47, 27.73], [-5.22, -9.95, 28.06], [-7.32, -11.43, 28.72], [-5.25, -6.72, 28.99], [-7.32, -4.18, 29.17], [-5.23, -0.7, 30.2], [-5.26, -10.6, 31.01], [-7.32, -8.18, 30.83], [-9.43, -11.73, 6.65], [-3.15, -9.37, 7.18], [-3.13, -6.29, 7.89], [-1.06, -2.71, 8.71], [-3.14, -0.19, 8.75], [-9.43, -8.59, 9.28], [-11.51, -10.08, 9.96], [-9.41, -5.4, 10.19], [-3.15, -2.83, 10.24], [-9.41, -12.52, 11.12], [-9.41, -9.34, 12.25], [-3.14, -6.86, 12.31], [-9.41, -3.49, 13.04], [-3.14, -1.02, 13.1], [-11.5, -10.89, 14.2], [-9.41, -7.46, 15.02], [-3.14, -4.96, 15.06], [-1.05, -0.32, 15.5], [-3.14, -1.8, 16.13], [-9.41, -10.18, 16.57], [-3.14, -7.68, 16.61], [-9.41, -4.25, 17.43], [-1.05, -1.1, 18.53], [-11.5, -11.65, 18.59], [-9.41, -8.28, 19.32], [-3.14, -5.8, 19.38], [-3.14, -2.65, 20.48], [-9.41, -12.25, 21.3], [-3.14, -9.75, 21.34], [-9.41, -5.1, 21.78], [-3.14, -6.59, 22.41], [-1.05, -1.94, 22.86], [-11.5, -12.46, 22.89], [-9.41, -9.04, 23.71], [-9.41, -5.89, 24.81], [-3.14, -3.41, 24.87], [-1.05, -0.04, 25.6], [-11.5, -10.59, 25.66], [-3.14, -7.44, 26.7], [-9.41, -3.99, 27.57], [-3.14, -1.46, 27.73], [-9.42, -9.95, 28.06], [-11.5, -11.39, 28.69], [-9.39, -6.72, 28.99], [-3.14, -4.17, 29.18], [-1.04, -0.7, 30.2], [-9.38, -10.6, 31.01], [-3.14, -8.22, 30.82], [-7.34, -8.73, 49.38], [-4.93, -0.04, 49.33], [-1.39, -0.04, 49.32], [-9.43, -10.9, 47.75], [-5.25, -10.9, 47.75], [-7.34, -10.88, 46.16], [-3.15, -2.23, 46.16], [-7.33, -8.73, 44.66], [-3.15, -0.04, 44.66], [-5.24, -0.04, 43.09], [-1.06, -0.04, 43.09], [-9.42, -10.9, 41.59], [-5.24, -10.9, 41.59], [-7.33, -10.9, 40.01], [-3.15, -2.21, 40.01], [-7.33, -8.73, 38.51], [-3.15, -0.04, 38.51], [-5.23, -0.06, 36.91], [-1.07, -0.06, 36.91], [-9.31, -10.97, 35.37], [-5.34, -10.97, 35.37], [-7.33, -11.29, 33.56], [-3.15, -2.58, 33.75], [-3.14, -0.93, 31.81], [-7.34, -0.04, 49.38], [-9.11, -4.39, 49.33], [-5.57, -4.38, 49.32], [-1.06, -2.22, 47.75], [-5.25, -2.21, 47.75], [-7.34, -2.2, 46.16], [-7.33, -6.57, 46.16], [-7.33, -0.04, 44.66], [-7.33, -4.38, 44.66], [-9.42, -4.38, 43.09], [-5.24, -4.38, 43.09], [-1.06, -2.21, 41.59], [-5.24, -2.21, 41.59], [-7.33, -2.21, 40.01], [-7.33, -6.56, 40.01], [-7.33, -0.04, 38.51], [-7.33, -4.38, 38.51], [-9.41, -4.26, 36.98], [-5.26, -4.26, 36.98], [-1.07, -2.16, 35.27], [-5.22, -2.16, 35.27], [-7.33, -1.92, 33.67], [-7.34, -6.77, 34.09], [-7.34, -4.36, 33.71], [-3.16, -4.39, 49.38], [-4.93, -8.73, 49.33], [-9.76, -8.73, 49.32], [-5.24, -6.56, 47.75], [-9.43, -6.55, 47.75], [-3.15, -6.54, 46.16], [-11.52, -10.92, 46.16], [-3.15, -4.38, 44.66], [-3.15, -8.73, 44.66], [-5.24, -8.73, 43.09], [-9.42, -8.73, 43.09], [-5.24, -6.56, 41.59], [-9.42, -6.56, 41.59], [-3.15, -6.56, 40.01], [-11.52, -10.9, 40.01], [-3.15, -4.38, 38.51], [-3.15, -8.73, 38.51], [-5.24, -8.81, 36.92], [-9.42, -8.81, 36.92], [-5.24, -6.5, 35.64], [-9.44, -6.5, 35.64], [-3.16, -6.21, 34.11], [-11.51, -11.11, 33.73], [-3.15, -8.58, 33.46]], "largest_force_eV_per_A": 0.057}, "notes_on_the_results": {"warnings": ["ZnTe's bare levels, and so the dipole, are those of its partly filled plane, and may be far from a real surface's. So may the line-up, where the crystals hardly bond.", "The joined cell has rearranged, moving an atom of Zn in ZnTe by 1.3 Å, and another search could end elsewhere.", "Alone, the slab of ZnTe has rearranged, moving an atom of Zn by 1.4 Å. Its bare levels are that slab's, and the work is measured against it.", "The comparison with measurements had no search of the whole zone, and took every spin–orbit shift from r²SCAN, so it doesn't test how the edges of LaAsTe are found here."], "why_null": "Values of other_endings that aren't known to be sound are left out."}, "run_times": ["structure search with the learned potential PET-MAD and D3 (168 atoms): 220 s on 16 vCPUs (AMD EPYC).", "r²SCAN+rVV10 potentials and edges of a bulk crystal in our DFT code, 2 runs (2 to 12 atoms): 4 to 10 s each on 16 vCPUs (AMD EPYC, Intel Xeon).", "HSE06 band edges of a bulk crystal in our DFT code, 2 runs (2 to 12 atoms): 24 to 26 s each on 16 vCPUs (AMD EPYC, Intel Xeon).", "r²SCAN+rVV10 relaxation of a slab in our DFT code, 5 runs (72 to 168 atoms): 86 to 1,760 s each on 16 vCPUs (Intel Xeon).", "r²SCAN+rVV10 single point of a slab in our DFT code, 5 runs (72 to 168 atoms): 109 to 833 s each on 16 vCPUs (Intel Xeon).", "HSE06 band edges of LaAsTe, at listed points and over the zone, in our DFT code (12 atoms): 36 s on 16 vCPUs (AMD EPYC).", "HSE06 band edges of LaAsTe over the zone, without and with spin–orbit coupling, each started from r²SCAN, in our DFT code (12 atoms): 912 s on 16 vCPUs (Intel Xeon).", "HSE06 band edges of ZnTe, at listed points and over the zone, in our DFT code (2 atoms): 11 s on 16 vCPUs (Intel Xeon)."]}